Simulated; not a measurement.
{"series": "Adsorption of NHx on hydroxylated hexagonal La₂O₃(0001), with 10.0 OH per nm²", "what_changes": "the number of H", "about": "These values are gathered from the members' own records, and the series may have further members that aren't given here. A pair of members is compared in the methods that have both. The methods disagree on it if two put it in opposite orders, each by more than any stated margin, and it's otherwise too close to tell if one is within that margin. Signs are counted likewise. A percentage is null where the mean size is within the margin. Agreement between methods doesn't show that they're right.", "quantities": [{"quantity": "adsorption energy, in eV", "methods_and_checks": ["Plane-wave PAW DFT, with one adsorbate in a periodic slab's cell. A learned potential proposed the poses, r²SCAN+rVV10 relaxed the best, and the other functionals took its lowest structure, which they relaxed again on metals and left as it was elsewhere, so another form may be lower in them. Each value is for the lowest structure found in which the adsorbate stays whole, counted from the clean slab and the free adsorbate, and is negative for binding. A member that reacted in every start, or in effect in its lowest structure, is missing. Reactions weren't searched for and no barrier was calculated, so a member with no remark on a lower product may be only metastable too. Members can also differ in their cell, as each one's coverage shows, and unlike surfaces in their slab's thickness and in how fully they're ended."], "members": [{"member": "N", "note": "0.8 per nm²; N bonded to the surface's La at 2.53 Å, with 1 La–O bond of the slab opened, reaching below the outermost atoms; counted from a metastable form of the clean slab; its class is unchecked against measurements", "r²SCAN+rVV10": -1.94, "rev-vdW-DF2": -2.29, "RPBE-D3": -2.1, "HSE06-D3": -1.98, "ωB97M-V": -1.78}, {"member": "NH2", "note": "0.8 per nm²; N bonded to the surface's La at 2.73 Å, hydrogen-bonded; counted from a metastable form of the clean slab; its class is unchecked against measurements", "r²SCAN+rVV10": -0.65, "rev-vdW-DF2": -0.68, "RPBE-D3": -0.61, "HSE06-D3": -0.54, "ωB97M-V": -0.51}, {"member": "NH3", "note": "0.8 per nm²; N bonded to the surface's La at 2.77 Å, hydrogen-bonded, with 1 La–O bond of the slab opened; counted from a metastable form of the clean slab; its class is unchecked against measurements", "r²SCAN+rVV10": -0.69, "rev-vdW-DF2": -0.59, "RPBE-D3": -0.59, "HSE06-D3": -0.7, "ωB97M-V": -0.64}], "agreement": {"margin": 0.05, "all methods": {"on_each_member's_sign": {"agree": 3, "disagree": 0}, "on_each_pair's_order": {"agree": 2, "disagree": 1}}, "rev-vdW-DF2 against r²SCAN+rVV10": {"on_each_member's_sign": {"agree": 3, "disagree": 0}, "on_each_pair's_order": {"agree": 2, "disagree": 0, "too_close_to_tell": 1}, "mean_difference": -0.0933, "mean_absolute_difference_as_percent_of_the_mean_size": 14.6, "mean_absolute_difference_in_changes_between_members_as_percent_of_their_mean_size": 34.9}, "RPBE-D3 against r²SCAN+rVV10": {"on_each_member's_sign": {"agree": 3, "disagree": 0}, "on_each_pair's_order": {"agree": 2, "disagree": 0, "too_close_to_tell": 1}, "mean_difference": -0.00667, "mean_absolute_difference_as_percent_of_the_mean_size": 9.1, "mean_absolute_difference_in_changes_between_members_as_percent_of_their_mean_size": 20.2}, "HSE06-D3 against r²SCAN+rVV10": {"on_each_member's_sign": {"agree": 3, "disagree": 0}, "on_each_pair's_order": {"agree": 2, "disagree": 0, "too_close_to_tell": 1}, "mean_difference": 0.02, "mean_absolute_difference_as_percent_of_the_mean_size": 4.9, "mean_absolute_difference_in_changes_between_members_as_percent_of_their_mean_size": 11.6}, "ωB97M-V against r²SCAN+rVV10": {"on_each_member's_sign": {"agree": 3, "disagree": 0}, "on_each_pair's_order": {"agree": 2, "disagree": 0, "too_close_to_tell": 1}, "mean_difference": 0.117, "mean_absolute_difference_as_percent_of_the_mean_size": 10.7, "mean_absolute_difference_in_changes_between_members_as_percent_of_their_mean_size": 8.5}}}]}